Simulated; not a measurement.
{"material": "F-43m AlAs(110) on I-42m Cu₂WS₄(001)", "family": "junctions of semiconductors and insulators", "design": {"substrate": "Cu2WS4", "film": "AlAs", "fit": 1}, "method": "One abrupt interface between two stoichiometric slabs in vacuum, at 0 K, with the film strained to the substrate. Indices are on the axes of each space group's standard setting. Each crystal was relaxed beforehand in r²SCAN+rVV10 in VASP. The learned potential PET-MAD ranked its faces and endings, and with D3 chose the arrangement, and but for magnetic metals and some other magnets set the film's thinning and inner displacements and each slab's far face, which DFT holds as they are. r²SCAN+rVV10 in our DFT code (PAW, 480 eV, dipole correction) relaxed up to 6 Å on each side of the interface, and the same atoms of each slab alone, for up to three pairs of endings. The values are those of the pair with the highest work of separation less the cost of its two cuts, which is the potential's less what the bare slabs gain in DFT. Band edges are those of the unstrained bulk crystals in HSE06, plus any spin–orbit shift from r²SCAN in VASP, lined up by the atoms' potentials in each slab's middle, and followed to the interface along any field there.", "check_against_measurements": {"summary": "The valence offsets were compared with published measurements on 103 pairs, whatever face was measured, and the conduction offsets on 40, many of them derived from measured gaps. They were 0.91 and 0.93 eV off (root mean square). Half of the valence offsets were within 0.38 eV, but 19 missed by over 1 eV, and the worst by 3.9 eV. Sorted afterwards, those with a face that is said to be made neutral by a partly filled plane, or with a warning of a field, did no better than predicting no change, and those with a gap of over 6 eV were about 1.2 eV off. The work and the dipole are unchecked. About a fifth of the library was added after this comparison: most of its magnets, ordered alloys and semimetals, every crystal of over 24 atoms, and those with Pr, Nd or a noble gas.", "properties": {"valence offset": {"bar": "missed, with a mean error in a change of 0.92 eV, against a bar of 0.35 and 1.76 for predicting no change", "least_change_taken_as_resolved": "0.95 eV"}, "conduction offset": {"bar": "missed, with a mean error in a change of 0.70 eV, against a bar of 0.35 and 1.42 for predicting no change", "least_change_taken_as_resolved": "0.95 eV"}}}, "known_limit": "Our DFT code often warns that a k-mesh, which is shifted off Γ, lacks the crystal's symmetry. For 107 bulk crystals with that warning, the HSE06 gaps were within 0.1 eV of VASP's. Its effect on the slabs is untested.", "warnings": ["Nothing tests how far the two crystals would react in time, or whether this interface could be grown. Other faces, endings or oxygen contents can give very different values."], "substrate": {"formula": "Cu2WS4", "space_group": "I-42m", "lattice_lengths_A": [5.397, 5.397, 10.104], "face": "(001)", "cells_in_the_ending": 1, "outer_planes_before_relaxing": "S₂, Cu₂W at 1.3 Å, S₂ at 2.6 Å", "on_the_relaxed_bare_face": "each element's outermost atom lies at a depth of 0.0 Å for S, 1.3 Å for W and 1.3 Å for Cu", "hse06_gap_eV": 2.3, "r2scan_rvv10_gap_without_spin_orbit_coupling_eV": 1.61, "spin_orbit_coupling_included": true, "bare_ionisation_energy_eV": 6.33, "bare_electron_affinity_eV": 4.02}, "film": {"formula": "AlAs", "space_group": "F-43m", "lattice_lengths_A": [5.667, 5.667, 5.667], "face": "(110)", "cells_in_the_ending": 1, "outer_planes_before_relaxing": "AlAs, AlAs at 2.0 Å", "on_the_relaxed_bare_face": "each element's outermost atom lies at a depth of 0.0 Å for As and 0.7 Å for Al", "note": "The lattice lengths are the unstrained crystal's, and the bare levels the strained film's.", "hse06_gap_eV": 1.98, "r2scan_rvv10_gap_without_spin_orbit_coupling_eV": 1.76, "spin_orbit_coupling_included": true, "bare_ionisation_energy_eV": 5.66, "bare_electron_affinity_eV": 3.68}, "fit": "4 cells of AlAs(110) on 3 of Cu₂WS₄(001), with [1-10] along [110], in 87.4 Å² and 156 atoms; the film is strained by +1.0% and −4.8% in the plane and +0.6% along its normal", "values": {"valence_offset_eV": 1.21, "conduction_offset_eV": 0.89, "work_of_separation_J_per_m2": 0.34, "shortest_distance_across_A": 2.37, "interface_dipole_eV": 0.54, "alignment": "staggered (type II), with the lower conduction edge in Cu₂WS₄ and the higher valence edge in AlAs"}, "standard_errors": {}, "definitions": {"valence_offset_eV": "The film's valence edge less the substrate's.", "conduction_offset_eV": "The film's conduction edge less the substrate's.", "work_of_separation_J_per_m2": "The energy to part the interface into two relaxed slabs, with the film still strained.", "shortest_distance_across_A": "The shortest distance between an atom of the substrate and one of the film.", "interface_dipole_eV": "How far joining raises the film's levels against the substrate's, from where a common vacuum level puts them."}, "search": ["the learned potential PET-MAD, with D3's dispersion, relaxed 32 placings, and has a work of separation of 0.40 J/m² for this one", "Cu₂WS₄ ends, before relaxing and in one cell of its face, in S₂, Cu₂W at 1.3 Å, S₂ at 2.6 Å", "AlAs ends, before relaxing and in one cell of its face, in AlAs, AlAs at 2.0 Å"], "other_endings": [], "bonding": "shortest distance across 2.37 Å (Al–S, the film's atom first); contacts within 1.17 times their covalent radii and 0.7 Å of both atoms' shortest: Al–S 4.6 per nm² at 2.37–2.55 Å, As–W 2.3 per nm² at 3.07 Å", "structure": {"cell_A": [[5.397, 5.397, 0.0], [-10.795, 5.397, 0.0], [0.0, 0.0, 50.4]], "symbols": "S S Cu Cu W S S S S Cu Cu W S S S S Cu Cu W S S S S Cu Cu W S S S S Cu Cu W S S S S Cu Cu W S S S S Cu Cu W S S S S Cu Cu W S S S S Cu Cu W S S S S Cu Cu W S S S S Cu Cu W S S S S Cu Cu W S S Al As Al As Al As Al As Al As Al As Al As Al As Al As Al As Al As Al As Al As Al As Al As Al As Al As Al As Al As Al As Al As Al As Al As Al As Al As Al As Al As Al As Al As Al As Al As Al As Al As Al As Al As Al As", "substrate_atoms": 84, "positions_from_the_learned_potential_A": [[-6.81, 3.99, 6.98], [-3.99, 6.81, 6.98], [-5.4, 8.09, 8.28], [-2.7, 5.4, 8.28], [-2.7, 8.1, 8.27], [-3.99, 9.38, 9.57], [-1.42, 6.81, 9.57], [-4.11, 6.69, 12.1], [-6.69, 4.11, 12.1], [-2.7, 5.4, 13.39], [-5.4, 8.1, 13.39], [-5.4, 5.4, 13.39], [-1.29, 6.69, 14.68], [-4.11, 9.51, 14.68], [-6.81, 3.99, 17.15], [-3.99, 6.81, 17.15], [-5.4, 8.1, 18.44], [-2.7, 5.4, 18.44], [-2.7, 8.1, 18.44], [-3.99, 9.38, 19.73], [-1.41, 6.81, 19.73], [-4.22, 6.84, 22.08], [-6.84, 4.22, 22.09], [-2.69, 5.4, 23.02], [-5.23, 8.03, 23.8], [-5.36, 5.36, 23.31], [-1.45, 6.84, 24.3], [-3.73, 9.13, 25.08], [-6.81, 9.38, 6.98], [1.41, 1.41, 6.98], [0.0, 2.69, 8.28], [-8.1, 5.4, 8.28], [2.7, 2.7, 8.27], [1.41, 3.98, 9.57], [-6.81, 6.81, 9.57], [1.29, 1.29, 12.1], [4.11, 4.11, 12.1], [-8.1, 5.4, 13.39], [-0.0, 2.7, 13.39], [0.0, 0.0, 13.39], [-6.69, 6.69, 14.68], [1.29, 4.11, 14.68], [3.99, 3.99, 17.15], [1.41, 1.41, 17.15], [-0.0, 2.7, 18.44], [-8.1, 5.4, 18.44], [2.7, 2.7, 18.44], [1.41, 3.99, 19.73], [-6.81, 6.81, 19.73], [1.16, 1.25, 23.08], [4.13, 4.22, 23.09], [-8.03, 5.23, 23.8], [-0.21, 2.8, 24.02], [-0.03, 0.02, 24.53], [-6.43, 6.43, 24.97], [0.97, 4.42, 25.23], [-1.41, 3.99, 6.98], [1.41, 6.81, 6.98], [0.0, 8.09, 8.28], [2.7, 5.4, 8.28], [-2.7, 2.7, 8.27], [-3.99, 3.98, 9.57], [-1.42, 1.41, 9.57], [1.29, 6.69, 12.1], [-1.29, 4.11, 12.1], [2.7, 5.4, 13.39], [-5.4, 2.7, 13.39], [-0.0, 5.4, 13.39], [-1.29, 1.29, 14.68], [-4.11, 4.11, 14.68], [-1.41, 3.99, 17.15], [1.41, 6.81, 17.15], [-5.4, 2.7, 18.44], [2.7, 5.4, 18.44], [-2.7, 2.7, 18.44], [-3.99, 3.99, 19.73], [-1.41, 1.41, 19.73], [1.48, 6.53, 22.21], [-1.13, 3.92, 22.21], [2.59, 5.6, 24.02], [-0.01, 8.09, 23.02], [-0.03, 5.43, 23.42], [-1.62, 1.62, 25.32], [-3.98, 3.97, 24.28], [-7.03, 7.03, 42.7], [0.21, 7.89, 43.42], [-6.02, 3.33, 41.28], [-5.73, 5.73, 41.14], [-6.72, 6.73, 39.14], [0.32, 7.78, 39.18], [-6.04, 3.34, 37.15], [-5.73, 5.73, 37.15], [-6.71, 6.71, 35.13], [0.34, 7.76, 35.13], [-6.04, 3.34, 33.12], [-5.73, 5.73, 33.12], [-6.7, 6.7, 31.08], [0.32, 7.79, 31.1], [-5.98, 3.32, 28.99], [-5.74, 5.75, 29.03], [-6.94, 6.95, 27.23], [0.32, 7.81, 26.95], [-2.98, 2.98, 42.7], [-6.54, 9.23, 43.42], [3.42, 4.68, 41.28], [-1.68, 1.68, 41.14], [-2.68, 2.68, 39.14], [-6.43, 9.13, 39.18], [3.41, 4.69, 37.15], [-1.68, 1.69, 37.15], [-2.66, 2.66, 35.13], [-6.4, 9.11, 35.13], [3.41, 4.69, 33.12], [-1.68, 1.69, 33.12], [-2.69, 2.7, 31.14], [-6.39, 9.09, 31.11], [3.4, 4.71, 29.11], [-1.68, 1.68, 29.21], [-2.71, 2.71, 27.27], [-6.52, 9.31, 27.01], [-4.33, 9.73, 42.7], [-2.49, 5.19, 43.42], [-3.32, 6.03, 41.28], [-3.03, 8.43, 41.14], [-4.03, 9.43, 39.14], [-2.38, 5.08, 39.18], [-3.34, 6.04, 37.15], [-3.03, 8.43, 37.15], [-4.01, 9.41, 35.13], [-2.36, 5.06, 35.13], [-3.34, 6.04, 33.12], [-3.03, 8.43, 33.12], [-3.99, 9.4, 31.09], [-2.38, 5.08, 31.1], [-3.32, 5.98, 29.0], [-2.98, 8.38, 29.11], [-4.15, 9.55, 27.34], [-2.41, 5.08, 26.96], [-0.28, 5.68, 42.7], [-9.23, 6.54, 43.42], [0.72, 1.98, 41.28], [1.02, 4.38, 41.14], [0.02, 5.38, 39.14], [-9.13, 6.43, 39.18], [0.71, 1.99, 37.15], [1.02, 4.38, 37.15], [0.04, 5.36, 35.13], [-9.1, 6.41, 35.13], [0.71, 1.99, 33.12], [1.02, 4.38, 33.12], [0.01, 5.39, 31.11], [-9.09, 6.4, 31.11], [0.69, 2.0, 29.11], [1.01, 4.39, 29.15], [-0.06, 5.45, 27.22], [-9.3, 6.52, 27.01]], "relaxed_positions_A": [[-6.81, 3.99, 6.98], [-3.99, 6.81, 6.98], [-5.4, 8.09, 8.28], [-2.7, 5.4, 8.28], [-2.7, 8.1, 8.27], [-3.99, 9.38, 9.57], [-1.42, 6.81, 9.57], [-4.11, 6.69, 12.1], [-6.69, 4.11, 12.1], [-2.7, 5.4, 13.39], [-5.4, 8.1, 13.39], [-5.4, 5.4, 13.39], [-1.29, 6.69, 14.68], [-4.11, 9.51, 14.68], [-6.81, 3.99, 17.15], [-3.99, 6.81, 17.15], [-5.4, 8.1, 18.44], [-2.7, 5.4, 18.44], [-2.7, 8.1, 18.44], [-3.99, 9.38, 19.73], [-1.41, 6.81, 19.73], [-4.19, 6.84, 22.07], [-6.84, 4.19, 22.07], [-2.68, 5.39, 23.05], [-5.2, 8.02, 23.79], [-5.36, 5.36, 23.28], [-1.41, 6.81, 24.36], [-3.73, 9.12, 25.07], [-6.81, 9.38, 6.98], [1.41, 1.41, 6.98], [0.0, 2.69, 8.28], [-8.1, 5.4, 8.28], [2.7, 2.7, 8.27], [1.41, 3.98, 9.57], [-6.81, 6.81, 9.57], [1.29, 1.29, 12.1], [4.11, 4.11, 12.1], [-8.1, 5.4, 13.39], [0.0, 2.7, 13.39], [0.0, 0.0, 13.39], [-6.69, 6.69, 14.68], [1.29, 4.11, 14.68], [3.99, 3.99, 17.15], [1.41, 1.41, 17.15], [0.0, 2.7, 18.44], [-8.1, 5.4, 18.44], [2.7, 2.7, 18.44], [1.41, 3.99, 19.73], [-6.81, 6.81, 19.73], [1.17, 1.25, 23.08], [4.14, 4.22, 23.08], [-8.02, 5.2, 23.79], [-0.22, 2.78, 24.04], [-0.03, 0.02, 24.54], [-6.45, 6.45, 24.92], [0.96, 4.43, 25.23], [-1.41, 3.99, 6.98], [1.41, 6.81, 6.98], [0.0, 8.09, 8.28], [2.7, 5.4, 8.28], [-2.7, 2.7, 8.27], [-3.99, 3.98, 9.57], [-1.42, 1.41, 9.57], [1.29, 6.69, 12.1], [-1.29, 4.11, 12.1], [2.7, 5.4, 13.39], [-5.4, 2.7, 13.39], [0.0, 5.4, 13.39], [-1.29, 1.29, 14.68], [-4.11, 4.11, 14.68], [-1.41, 3.99, 17.15], [1.41, 6.81, 17.15], [-5.4, 2.7, 18.44], [2.7, 5.4, 18.44], [-2.7, 2.7, 18.44], [-3.99, 3.99, 19.73], [-1.41, 1.41, 19.73], [1.5, 6.54, 22.21], [-1.14, 3.9, 22.21], [2.61, 5.61, 24.04], [0.0, 8.08, 23.05], [-0.02, 5.41, 23.41], [-1.61, 1.61, 25.35], [-4.01, 4.0, 24.35], [-7.04, 7.04, 42.7], [0.2, 7.89, 43.43], [-6.03, 3.34, 41.28], [-5.73, 5.74, 41.15], [-6.73, 6.73, 39.15], [0.31, 7.79, 39.19], [-6.05, 3.35, 37.16], [-5.74, 5.74, 37.16], [-6.72, 6.72, 35.14], [0.33, 7.77, 35.14], [-6.05, 3.35, 33.13], [-5.74, 5.74, 33.13], [-6.71, 6.71, 31.1], [0.31, 7.79, 31.1], [-5.99, 3.33, 29.01], [-5.75, 5.75, 29.03], [-6.92, 6.92, 27.23], [0.31, 7.83, 26.94], [-2.99, 2.99, 42.7], [-6.54, 9.24, 43.43], [3.41, 4.69, 41.28], [-1.69, 1.69, 41.15], [-2.68, 2.69, 39.15], [-6.44, 9.14, 39.19], [3.4, 4.7, 37.16], [-1.69, 1.69, 37.16], [-2.67, 2.67, 35.14], [-6.41, 9.11, 35.14], [3.4, 4.7, 33.13], [-1.69, 1.69, 33.13], [-2.7, 2.7, 31.16], [-6.41, 9.11, 31.1], [3.4, 4.71, 29.09], [-1.68, 1.69, 29.21], [-2.74, 2.74, 27.33], [-6.51, 9.3, 26.97], [-4.34, 9.74, 42.7], [-2.5, 5.19, 43.43], [-3.33, 6.03, 41.28], [-3.04, 8.43, 41.15], [-4.03, 9.43, 39.15], [-2.39, 5.09, 39.19], [-3.35, 6.05, 37.16], [-3.04, 8.44, 37.16], [-4.02, 9.42, 35.14], [-2.37, 5.07, 35.14], [-3.35, 6.05, 33.13], [-3.04, 8.44, 33.13], [-4.0, 9.4, 31.1], [-2.39, 5.09, 31.1], [-3.33, 5.99, 29.01], [-2.99, 8.39, 29.11], [-4.15, 9.55, 27.36], [-2.43, 5.08, 26.94], [-0.29, 5.69, 42.7], [-9.24, 6.54, 43.43], [0.71, 1.99, 41.28], [1.01, 4.39, 41.15], [0.01, 5.39, 39.15], [-9.13, 6.44, 39.19], [0.7, 2.0, 37.16], [1.01, 4.39, 37.16], [0.03, 5.37, 35.14], [-9.11, 6.42, 35.14], [0.7, 2.0, 33.13], [1.01, 4.39, 33.13], [0.01, 5.39, 31.12], [-9.1, 6.41, 31.1], [0.69, 2.0, 29.09], [1.01, 4.39, 29.13], [-0.09, 5.48, 27.26], [-9.3, 6.51, 26.97]], "largest_force_eV_per_A": 0.032}, "run_times": ["structure search with the learned potential PET-MAD and D3 (156 atoms): 173 s on 16 vCPUs (AMD EPYC).", "r²SCAN+rVV10 potentials and edges of a bulk crystal in our DFT code, 2 runs (2 to 7 atoms): 4 to 9 s each on 16 vCPUs (AMD EPYC).", "HSE06 band edges of a bulk crystal in our DFT code, 2 runs (2 to 7 atoms): 6 to 12 s each on 16 vCPUs (AMD EPYC).", "r²SCAN+rVV10 relaxation of a slab in our DFT code, 3 runs (72 to 156 atoms): 68 to 483 s each on 16 vCPUs (Intel Xeon).", "r²SCAN+rVV10 single point of a slab in our DFT code, 3 runs (72 to 156 atoms): 49 to 294 s each on 16 vCPUs (Intel Xeon)."]}